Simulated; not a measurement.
{"subject": "a clean grain boundary", "material": "C (diamond)", "boundary": "Σ67 (337)[1-10] symmetric tilt boundary", "method": "Plane-wave PAW DFT in our DFT code, at 0 K, without vibrations or spin–orbit coupling. The cell is a periodic bicrystal of 184 atoms, with two equivalent boundaries about 10 Å apart. r²SCAN relaxed its atoms (to 0.01 eV/Å, from a shaken start in place of the program's test for saddles) and its third vector, with the other two held at r²SCAN's bulk lattice. The boundary's energy is the bicrystal's excess over the perfect crystal, on the same k-points in the plane. The work of separation is the energy to part one boundary into two faces in the same repeat, so it has no plastic work and no larger reconstruction. The faces are as the cut leaves them, and may keep part of the boundary. r²SCAN relaxed the faces on a coarser mesh, and their energy is on the bicrystal's. The values in HSE06 and PBEsol are single points on r²SCAN's structures, scaled evenly to each method's own bulk volume. The bicrystal's mesh has 8 k-points (6 in HSE06), a Gaussian smearing of 0.01 eV is extrapolated to none, and the smooth cutoff's middle is 450 eV in r²SCAN, 390 eV in HSE06 and 450 eV in PBEsol. The search for lower electronic states was on for these energies.", "search": "Potentials only proposed the structures. 2,772 trials, many with annealing, varied the grains' slide and the boundary's number of atoms, in repeats of up to 2 coincidence cells. Most ran on Tersoff's and Kumagai's potentials for silicon, scaled to this lattice, and the learned potential PET-MAD ranked the best. The first two searches, which were independent, did not end on the same energy. r²SCAN relaxed 4 candidates, and this is the lowest that ended soundly, or the simplest within 0.003 J/m² plus 0.7% of it. The cut is the weakest that the potential found among 150 flat and wavy ones, with the two weakest compared in r²SCAN.", "lab_check": "Our energies of semiconductors' boundaries have no lab check, as we found no usable measurement in Si or Ge.", "our_tests": "These are of samples from all our crystals. Of 62 boundaries searched again, about three times as long and from other seeds, 4 fell by 3 to 5% in energy and no other by over 1%. In 30, grains 1.7 times as thick changed the energy by 1.3% on average (at most 6.5%), and the excess volume by 0.03 Å (10% of its mean). Relaxing 13 again, with no symmetry and the program's own tolerances and test for saddles, left 12 within 0.5%, while one grain of the other transformed. On six, VASP's r²SCAN was within 3% of our DFT code's in the work of separation, and in the energy within 4%, or 0.003 J/m² for a twin of 0.02.", "doubts": ["Its work of separation is an upper bound, as a larger repeat or a further search may find a weaker cut.", "Some of these results are doubtful; see the notes after them."], "geometry": {"relation": "The upper grain is the lower one turned by 180° about the boundary's normal.", "disorientation_deg": 60.5, "lower_grain's_directions": {"x": "[1-10]", "y": "[77-6]"}, "r²SCAN_lattice_constants_A": [3.56, 3.56, 3.56], "in_series": ["symmetric tilt about [1-10], at 62.4° (the tilt angle, which is 0° on (001))"]}, "boundary_energy_J_m2": {"r²SCAN": 3.333, "HSE06": 3.364, "PBEsol": 3.178}, "work_of_separation_J_m2": {"r²SCAN": 6.59, "HSE06": 7.25, "PBEsol": 7.17}, "agreement": "The methods agree on the sign of the boundary's energy, and span 6% of r²SCAN's value. The methods agree on the sign of the work of separation, and span 10% of r²SCAN's value.", "r²SCAN_plain_faces": {"about": "r²SCAN relaxed the perfect crystal's slab, 14 Å thick or more and in its smallest repeat, at the flat cut on this plane that the potential found weakest. Where the grains' planes differ, it's the mean of their two slabs. They weren't rebuilt, and here lie well above the faces that the boundary's own cut leaves. The work to those faces is the work of that cleaving less the boundary's energy.", "work_of_cleaving_the_perfect_crystal_J_m2": 11.58, "work_of_separation_to_those_faces_J_m2": 8.24}, "r²SCAN_form": {"about": "A bond joins atoms within 1.93 Å. An atom is disturbed if its nearest shells, of twelve or more atoms, lie, as a root mean square, over a tenth of the shortest bond from their places in either grain. A hole's radius is the distance from its middle to the nearest nucleus. Counts are for one boundary.", "excess_volume_A3_per_A2": 0.36, "repeat_in_coincidence_cells": 2, "repeat's_area_A2": 51.9, "the_boundary's_plane_is": "no mirror or glide plane", "disturbed_atoms_per_nm2": 111.8, "net_bonds_missing_per_nm2": 0.0, "bonds_cut_in_separation_per_nm2": 19.3, "shortest_distances_A": {"bicrystal": {"C–C": 1.45}, "bulk": {"C–C": 1.54}}, "roomiest_hole's_radius_A": {"bicrystal": 2.06, "bulk": 1.54}}, "r²SCAN_sites": {"about": "The 12 most disturbed of the boundary's unlike sites, and then the bulk's.", "columns": ["element", "height_over_the_boundary_A", "in_each_repeat", "bonds", "shortest_bond_A", "mean_bond_A", "voronoi_volume_A3", "bader_charge_e"], "rows": [["C", 0.21, 1, 4, 1.55, 1.58, 6.6, 0.01], ["C", 0.22, 1, 4, 1.55, 1.58, 6.6, 0.01], ["C", 0.0, 1, 4, 1.49, 1.54, 5.8, 0.02], ["C", 0.0, 1, 4, 1.48, 1.54, 5.8, 0.02], ["C", 0.12, 1, 4, 1.53, 1.6, 6.5, -0.01], ["C", -0.46, 1, 4, 1.47, 1.53, 5.6, 0.01], ["C", -0.06, 1, 4, 1.56, 1.6, 6.5, -0.01], ["C", -0.2, 1, 4, 1.51, 1.53, 5.7, -0.01], ["C", -0.2, 1, 4, 1.51, 1.53, 5.7, -0.01], ["C", -0.47, 1, 4, 1.53, 1.55, 5.8, 0.0], ["C", 0.41, 1, 4, 1.54, 1.59, 6.5, 0.01], ["C", 0.43, 1, 4, 1.47, 1.55, 5.6, 0.02], ["C", "bulk", null, 4, 1.54, 1.54, 5.6, 0.0]]}, "band_edges_eV": {"about": "The bicrystal's levels are of its sampled k-points alone, which can miss their extremes by tenths of an eV, and a level within about 0.05 eV of an edge can't be told from it. The grains' edges are the perfect crystal's, aligned by the potentials at the atoms in their middles, and where the grains differ, the edge nearer to midgap is taken, and their offset alone narrows the cell's gap. A level beyond its edge, or a gap wider than the crystal's, comes from that sampling or the thin grains, and means only that no level was found in the gap there.", "r²SCAN": {"gap": 4.29, "the_perfect_crystal's_gap": 4.36, "highest_filled_level_over_the_valence_edge": -0.3, "lowest_empty_level_over_the_conduction_edge": -0.38}, "HSE06": {"gap": 5.31, "the_perfect_crystal's_gap": 5.36, "highest_filled_level_over_the_valence_edge": -0.31, "lowest_empty_level_over_the_conduction_edge": -0.35}, "PBEsol": {"gap": 3.98, "the_perfect_crystal's_gap": 4.04, "highest_filled_level_over_the_valence_edge": -0.28, "lowest_empty_level_over_the_conduction_edge": -0.34}}, "r²SCAN_other_forms": [{"repeat_in_coincidence_cells": 2, "boundary_energy_J_m2": 3.425, "excess_volume_A3_per_A2": 0.34}, {"repeat_in_coincidence_cells": 2, "boundary_energy_J_m2": 3.46, "excess_volume_A3_per_A2": 0.37}], "r²SCAN_structure": {"about": "The relaxed bicrystal, in Cartesian Å. One boundary lies at z = 10.36, and the other at about 0.", "cell": [[5.035, 0.0, 0.0], [-1.259, 10.303, 0.0], [0.0, 0.0, 20.718]], "atoms": ["C 3.76 9.43 0.12", "C 2.59 2.33 0.21", "C -0.07 2.33 0.22", "C 1.26 3.17 0.41", "C 3.78 3.30 0.43", "C 0.41 7.54 1.12", "C 2.11 7.53 1.12", "C 0.04 6.01 1.14", "C 2.48 6.00 1.14", "C 2.93 1.35 1.38", "C 4.62 1.35 1.40", "C 1.29 10.15 1.43", "C 3.74 10.15 1.48", "C 3.77 5.57 1.87", "C 1.25 5.46 1.89", "C 3.77 3.97 1.90", "C 1.26 3.90 1.91", "C 0.01 9.73 2.25", "C 2.50 9.64 2.29", "C 0.04 8.17 2.45", "C 2.47 8.14 2.47", "C 2.53 3.50 2.66", "C -0.02 3.50 2.66", "C 2.56 1.96 2.77", "C -0.05 1.97 2.78", "C 3.77 7.68 3.17", "C 1.25 7.69 3.28", "C 3.78 6.15 3.28", "C 1.25 6.12 3.31", "C 1.26 1.51 3.50", "C 3.76 1.51 3.60", "C 0.00 10.29 3.68", "C 2.51 10.28 3.71", "C 2.52 5.68 4.04", "C -0.01 5.67 4.04", "C 2.52 4.13 4.07", "C -0.01 4.12 4.07", "C 3.77 9.82 4.47", "C 1.25 9.82 4.49", "C 3.77 8.30 4.62", "C 1.26 8.30 4.67", "C 1.26 3.67 4.81", "C 3.77 3.67 4.82", "C 1.26 2.12 4.93", "C 3.77 2.12 4.97", "C -0.01 7.84 5.40", "C 2.52 7.84 5.42", "C -0.01 6.30 5.46", "C 2.52 6.30 5.47", "C 0.00 1.65 5.69", "C 2.51 1.66 5.74", "C 0.00 0.13 5.90", "C 2.51 0.13 5.92", "C 1.26 4.28 6.20", "C 3.77 4.29 6.20", "C 1.26 5.84 6.21", "C 3.77 5.84 6.21", "C -0.01 9.99 6.70", "C 2.52 9.98 6.72", "C -0.01 8.45 6.84", "C -0.01 3.81 6.90", "C 2.52 8.47 6.91", "C 2.52 3.80 6.93", "C 0.00 2.27 7.03", "C 2.51 2.29 7.14", "C 1.22 8.00 7.66", "C 3.80 8.00 7.67", "C 1.25 6.46 7.68", "C 3.77 6.46 7.68", "C 1.21 1.87 7.86", "C 3.82 1.84 7.87", "C 1.24 0.38 8.12", "C 3.78 0.30 8.16", "C 0.00 4.45 8.21", "C 2.51 4.36 8.27", "C 0.00 5.93 8.35", "C 2.51 5.90 8.36", "C 1.22 10.25 8.98", "C 1.22 4.01 9.00", "C 3.81 4.00 9.00", "C -1.22 10.23 9.00", "C 0.85 8.69 9.14", "C -0.85 8.69 9.15", "C 0.84 2.57 9.15", "C 4.18 2.56 9.15", "C 2.52 5.88 9.89", "C 0.00 5.84 9.90", "C 3.77 4.98 10.15", "C 1.26 4.99 10.15", "C 2.50 0.86 10.30", "C 1.26 1.80 10.35", "C 3.77 1.78 10.35", "C 0.01 0.87 10.48", "C 1.19 7.97 10.57", "C 3.84 7.98 10.58", "C 2.52 7.14 10.77", "C 0.00 7.01 10.79", "C 3.37 2.77 11.48", "C 1.67 2.78 11.48", "C 3.74 4.30 11.50", "C 1.30 4.30 11.50", "C 0.85 8.96 11.74", "C -0.85 8.95 11.76", "C 2.48 0.15 11.79", "C 0.04 0.16 11.84", "C 0.00 4.73 12.23", "C 2.52 4.84 12.25", "C 0.00 6.33 12.26", "C 2.52 6.41 12.27", "C 3.77 0.58 12.61", "C 1.28 0.66 12.64", "C 3.73 2.13 12.81", "C 1.31 2.17 12.83", "C 1.25 6.81 13.02", "C 3.79 6.81 13.02", "C 1.21 8.34 13.13", "C 3.83 8.33 13.14", "C 0.00 2.62 13.53", "C 2.52 2.61 13.64", "C 0.00 4.16 13.64", "C 2.52 4.18 13.67", "C 2.52 8.80 13.86", "C 0.01 8.79 13.96", "C 3.77 0.01 14.04", "C 1.27 0.02 14.07", "C 1.26 4.62 14.40", "C 3.78 4.63 14.40", "C 1.26 6.18 14.43", "C 3.78 6.18 14.43", "C 0.00 0.48 14.83", "C 2.52 0.48 14.85", "C 0.00 2.01 14.98", "C 2.52 2.01 15.02", "C 2.52 6.64 15.17", "C 0.01 6.64 15.18", "C 2.52 8.18 15.29", "C 0.01 8.18 15.33", "C 3.79 2.46 15.76", "C 1.26 2.46 15.78", "C 3.78 4.00 15.82", "C 1.26 4.00 15.83", "C 3.78 8.65 16.05", "C 1.26 8.65 16.10", "C 3.78 10.17 16.26", "C 1.26 10.17 16.28", "C 2.52 6.02 16.56", "C 0.01 6.02 16.56", "C 2.52 4.46 16.56", "C 0.01 4.46 16.57", "C 3.78 0.31 17.06", "C 1.26 0.32 17.08", "C 3.79 1.85 17.20", "C 3.78 6.49 17.25", "C 1.26 1.84 17.27", "C 1.26 6.51 17.28", "C 3.78 8.03 17.39", "C 1.26 8.02 17.49", "C 2.55 2.30 18.02", "C -0.03 2.30 18.03", "C 2.52 3.85 18.04", "C 0.00 3.85 18.04", "C 2.57 8.43 18.22", "C -0.04 8.47 18.23", "C 2.53 9.92 18.48", "C -0.01 10.00 18.52", "C 3.78 5.85 18.57", "C 1.26 5.94 18.62", "C 3.78 4.38 18.70", "C 1.26 4.40 18.72", "C 2.56 0.06 19.34", "C 2.56 6.29 19.36", "C -0.03 6.30 19.36", "C 5.00 0.07 19.36", "C 2.93 1.61 19.50", "C 4.62 1.61 19.51", "C 2.93 7.73 19.51", "C -0.41 7.74 19.51", "C 1.26 4.43 20.24", "C 3.78 4.46 20.26", "C 0.00 5.32 20.51", "C 2.52 5.32 20.51", "C 1.27 9.44 20.66", "C 0.00 8.52 20.71", "C 2.52 8.50 20.71"]}, "notes_on_the_results": {"doubts": ["Few or none of the search's random starts led straight to this form, so a lower one may well exist.", "In r²SCAN, HSE06 and PBEsol the cleaved cell is spin-polarised."]}, "run_times": ["search for the boundary's low forms, on Tersoff's potential for silicon (in LAMMPS) and the learned potential PET-MAD, 2 runs: 979 to 1,369 s each on 16 vCPUs (AMD EPYC).", "search for the boundary's low forms, on Kumagai's potential for silicon (in LAMMPS) and the learned potential PET-MAD, 2 runs: 1,014 to 1,267 s each on 16 vCPUs (Intel Xeon).", "r²SCAN relaxation of the bulk, in our DFT code (2 atoms): 4 s on 16 vCPUs (AMD EPYC).", "r²SCAN relaxation of one form of the boundary, with single points of it and of the perfect crystal, in our DFT code, 4 runs (92 to 192 atoms): 22 to 327 s each on 16 vCPUs (AMD EPYC, Intel Xeon).", "r²SCAN single points of the bicrystal and the perfect crystal, in our DFT code (184 atoms): 144 s on 32 vCPUs (Intel Xeon).", "search for the weakest cut, on the learned potential PET-MAD (184 atoms): 181 s on 16 vCPUs (Intel Xeon).", "r²SCAN relaxation and single point of the cleaved cell, in our DFT code, 2 runs (184 atoms): 1,161 to 2,061 s each on 32 vCPUs (AMD EPYC, Intel Xeon).", "HSE06 relaxation of the bulk, in our DFT code (2 atoms): 16 s on 16 vCPUs (AMD EPYC).", "HSE06 single points of the bicrystal and the perfect crystal, in our DFT code (184 atoms): 30 s on one H100.", "HSE06 single point of the cleaved cell, in our DFT code (184 atoms): 72 s on one H100.", "PBEsol relaxation of the bulk, in our DFT code (2 atoms): 5 s on 16 vCPUs (AMD EPYC).", "PBEsol single points of the bicrystal and the perfect crystal, in our DFT code (184 atoms): 10 s on one H100.", "PBEsol single point of the cleaved cell, in our DFT code (184 atoms): 27 s on one H100.", "r²SCAN single points of the bicrystal and the perfect crystal, in our DFT code, 2 runs (184 to 192 atoms): 10 to 12 s each on one H100.", "search for the perfect crystal's weakest flat cut, on the learned potential PET-MAD (66 atoms): 37 s on 8 vCPUs (AMD EPYC).", "r²SCAN relaxation and single point of the cleaved cell, in our DFT code (66 atoms): 23 s on one H100."]}